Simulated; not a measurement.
{"formula": "SrYZn4", "space_group": "P6/mmm", "property": "plasma frequency and Fermi velocity", "method": {"name": "r²SCAN", "program": "The DFT code and BoltzTraP2 26.3.1", "known_error": "In our tests on 28 metals, its plasma frequencies missed the measured ones by 13% in the median and were mostly too high, most of all in the magnets Fe and FeSn, at 1.7 and 2.6 times the measured."}, "notes": ["BoltzTraP2 interpolated the bands from 308 irreducible k-points. The sums over the Fermi surface are at 300 K, without spin–orbit coupling. The plasma frequency is Drude's, unscreened. All electrons are taken to have one mean free path λ, which isn't calculated. Correlations that make electrons heavier are left out."], "structure": {"cell": {"a": 4.535, "c": 7.534}, "sites": [["Sr", "1a", 0, 0, 0], ["Y", "1b", 0, 0, 0.5], ["Zn", "4h", "1/3", "2/3", 0.3033]], "relaxed_in": "r²SCAN", "starting_structure": "a guess, made by putting other elements into another crystal's structure, and relaxing or resizing it with learned potentials"}, "values": {"plasma_frequency_eV": 3.95, "rms_fermi_velocity_1e5_m_per_s": 5.16, "resistivity_times_mean_free_path_1e-16_ohm_m2": 17.8, "lowest_plasma_frequency_eV": 2.82, "highest_plasma_frequency_eV": 4.41, "resistivity_times_mean_free_path_along_best_axis_1e-16_ohm_m2": 15.0, "resistivity_times_mean_free_path_along_worst_axis_1e-16_ohm_m2": 28.2}, "ground_state": {"method": "r²SCAN", "program": "dft", "energy_above_hull_meV_per_atom": 0, "magnetic_order": "none"}, "notes_on_the_results": {"notes": ["The plasma frequency is 4.41 eV in the ab plane and 2.82 along c, with a root mean square of 3.95. On their own k-mesh, these sums have 0.50 states per eV and atom at the Fermi level.", "The resistivity times λ is 15.0 × 10⁻¹⁶ Ω m² in the ab plane and 28.2 along c, with a harmonic mean of 17.8."]}, "run_times": {"this_property": ["r²SCAN single point with band energies, 2 runs (6 atoms, 486 k-points): 9 s (bands at 56 k-points) and 12 s (bands at 135 k-points) on 4 vCPUs (AMD EPYC).", "r²SCAN single point with band energies, 3 runs (6 atoms, 486 k-points): from 9 s (bands at 320 k-points) to 11 s (bands at 308 k-points) on 16 vCPUs (AMD EPYC), summing to 31 s.", "BoltzTraP2, band interpolation and Boltzmann transport, 3 runs (6 atoms, 5 bands): from 7 s (308 irreducible k-points) to 8 s (135 irreducible k-points) on 4 vCPUs (AMD EPYC), summing to 23 s.", "Together these used 11 vCPU-minutes."]}}